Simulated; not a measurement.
{"formula": "Eu2ThH8", "space_group": "Immm", "property": "effective masses", "method": {"name": "r²SCAN without spin–orbit coupling or phonons, as the bare bands' conductivity masses, averaged over each edge's carriers at 300 K", "program": "The DFT code and BoltzTraP2 26.3.1", "known_error": "We have no test on magnets or on bands as narrow as its holes', whose masses depend strongly on the functional, and whose real carriers often hop as small polarons."}, "notes": ["A carrier's mass is the harmonic mean over directions.", "The distance to the next band is the least at one k-point, among the states within 0.1 eV of the edge.", "The moments are held in their order, which a real crystal may have lost at 300 K. Another order, even of nearly the same energy, can halve or double a heavy mass.", "In reality an actinide's 5f bands are much changed by spin–orbit coupling and by correlation, which are left out, so the figures for any edge that is made of them are only a rough guide.", "r²SCAN puts europium's filled 4f states too high, so the holes here may be theirs where a real crystal's aren't.", "The remaining notes are on the crystal's structure and ground state.", "r²SCAN can make the volume of a compound of divalent Eu 5% too small.", "r²SCAN puts europium's filled 4f states too high, so the real gap may be much wider than r²SCAN's.", "The ground state's two gaps alone don't show whether spin–orbit coupling has inverted the bands.", "r²SCAN can choose the wrong magnetic order, or give one to a crystal that really has none."], "caution": "Some of these results are doubtful; see the notes after them.", "structure": {"cell": {"a": 3.768, "b": 5.744, "c": 11.507}, "sites": [["Eu", "4i", 0, 0, 0.3223], ["Th", "2a", 0, 0, 0], ["H", "4h", 0, 0.2345, 0.5], ["H", "4j", 0.5, 0, 0.1443], ["H", "8l", 0, 0.2599, 0.1522]], "relaxed_in": "r²SCAN", "starting_structure": "a guess, made by putting other elements into another crystal's structure, and relaxing or resizing it with learned potentials"}, "values": {"electron_mass_mₑ": 2.3, "electron_masses_by_direction_mₑ": {"along a": 1.2, "along b": 2.4, "along c": 14}, "electron_density_of_states_mass_mₑ": 5.2, "effective_density_of_conduction_states_at_300_K_per_cm3": 3e+20, "distance_to_the_next_conduction_band_of_its_spin_eV": 0.0, "hole_mass_mₑ": 15, "hole_masses_by_direction_mₑ": {"along b": 11, "along a": 12, "along c": 35}, "hole_density_of_states_mass_mₑ": 6.6, "effective_density_of_valence_states_at_300_K_per_cm3": 4.3e+20, "distance_to_the_next_valence_band_of_its_spin_eV": 0.0}, "ground_state": {"method": "r²SCAN", "program": "dft", "energy_above_hull_meV_per_atom": 0, "magnetic_order": "antiferromagnetic"}, "notes_on_the_results": {"notes": ["Spin–orbit coupling, which is left out, takes much of r²SCAN's gap, so the real masses may be far from these, and even several times lighter.", "Two bands of one spin meet at the conduction bottom, to within 5 meV.", "The gap of these bands, 0.15 eV, is well under HSE06's, 0.93, so their edges may be other states than the real ones, or have other shapes.", "The magnetic cell is twice as large as the crystal's primitive cell. That folds the bands, so the next band can be the same one, brought from another wavevector."]}, "run_times": {"this_property": ["r²SCAN single point with band energies, 7 runs (22 atoms, 324 k-points, spin-polarised): from 21 s (bands at 1 k-point) to 74 s (bands at 320 k-points) on 16 vCPUs (Intel Xeon), summing to 5.0 min.", "BoltzTraP2, band interpolation and Boltzmann transport (22 atoms, 32 bands, 604 irreducible k-points): 29 s on 4 vCPUs (AMD EPYC).", "Together these used 81 vCPU-minutes."]}}